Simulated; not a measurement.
{"formula": "Zr3Ti2Pt3", "space_group": "P6_3/mcm", "property": "orbital make-up of the electronic states", "method": {"name": "r²SCAN, with Löwdin's projections of the states", "program": "our DFT code", "known_error": "In our tests on 61 crystals, our DFT code and VASP agreed within 0.05 eV on a centre and 1 point on a share nine times in ten, but another choice of orbitals often changes a share by 10 to 60% of itself, and typically moves a centre by 0.1 eV, or by 0.3 for an early metal's d and 0.7 for a metal's p."}, "notes": ["Our DFT code projects the states on free atoms' orbitals, made orthogonal by Löwdin's method, and our own script averages over energy, so counts and shares are approximate.", "A shell's centre is the mean energy of the middle 80% of its filled states, over all its element's atoms, and its marks are the means around their 10% and 90% points. Its count includes its share of the bonds, so a formally empty shell has one too.", "Energies are from the Fermi level, and states are counted down to −12 eV, or −17 for Zr 4d and Ti 3d. A shell may have gaps between its marks, so its centre is a mean and needn't be a level. Weight in a distant band can pull a mark far out, and the centre too.", "Densities of states are of both spins, and are converged to about 5%, except beside narrow peaks and in dips. Those at the Fermi level are averaged over about 0.1 eV, so beside a steep edge they take in its tail.", "The rest of the states lies in shells that aren't named, such as most elements' outer s, or in no orbital, as between the atoms. Most metals' empty p shells aren't projected on, so their neighbours' counts and shares take in part of that weight.", "These states are calculated without spin–orbit coupling, which would split Pt 5d."], "caution": "The crystal's structure or ground state is in some doubt; see the notes after the results.", "values": {"filled_shells": {"Zr 4d": {"electrons_per_atom": 3.0, "centre_eV": -2.21, "lower_mark_eV": -5.1, "upper_mark_eV": -0.3}, "Ti 3d": {"electrons_per_atom": 2.9, "centre_eV": -1.79, "lower_mark_eV": -4.9, "upper_mark_eV": -0.3}, "Pt 5d": {"electrons_per_atom": 8.8, "centre_eV": -4.21, "lower_mark_eV": -5.2, "upper_mark_eV": -2.8}}, "states_at_the_fermi_level_per_eV_per_atom": 0.7, "mean_states_per_eV_per_atom_in_ranges_from_the_fermi_level": {"−1.5 to 0 eV": 0.87, "−0.3 to 0 eV": 0.81, "0 to 0.3 eV": 0.71, "0 to 1.5 eV": 1.05}, "shares_at_the_fermi_level_percent": {"Zr 4d": 38, "Ti 3d": 29, "Pt 5d": 8, "the rest": 25}, "states_at_the_fermi_level_per_eV_per_atom_of_its_element": {"Zr 4d": 0.7, "Ti 3d": 0.8, "Pt 5d": 0.15}}, "structure": {"cell": {"a": 8.109, "c": 5.175}, "sites": [["Zr", "6g", 0.2513, 0, 0.25], ["Ti", "4d", "1/3", "2/3", 0], ["Pt", "6g", 0.5953, 0, 0.25]], "relaxed_in": "r²SCAN", "starting_structure": "a guess, made by putting other elements into another crystal's structure, and relaxing or resizing it with learned potentials"}, "ground_state": {"method": "r²SCAN", "program": "our DFT code", "energy_above_hull_meV_per_atom": 0, "magnetic_order": "antiferromagnetic"}, "notes_on_the_results": {"notes": ["Within 1.5 eV of the Fermi level the density of states, per eV and atom and averaged over about 0.1 eV, is highest (1.31) at +0.80 eV. Within 1.5 eV of the Fermi level it is lowest (0.60) at −1.40 eV.", "The remaining notes are on the crystal's structure and ground state.", "DFT often gives a metal weak moments that the real one lacks, so this one's may not be real.", "In its magnetic order, a distortion shifts atoms by up to 0.01 Å, which is averaged out in the structure that is given."]}, "run_times": {"this_property": ["Our DFT code, r²SCAN single point with density of states (32 atoms, 100 k-points, 700-point k-mesh for the density of states, spin-polarised): 4.4 min on 16 vCPUs (AMD EPYC)."]}}